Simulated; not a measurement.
{"formula": "Rh4InSb3", "space_group": "Pm", "property": "Bader charges", "method": {"name": "r²SCAN, with Bader's analysis of the density", "program": "our DFT code", "known_error": "In our tests on over 100 crystals, our DFT code's and VASP's mean charges of an element differed by 0.01 e in the median, and by about 0.3 e at most, in perchlorates, where our DFT code's match a calculation with all the electrons."}, "notes": ["Sites are numbered by element in the order of the structure's list, and are given only where an element's atoms differ by 0.05 e or more.", "A Bader charge is not an oxidation state: in a salt it's usually smaller, and in an alloy it also counts how the atoms share the space.", "Our own script averages the atoms' charges, and gives any maximum of the density on a bond between two like atoms of a non-metal or metalloid to those atoms.", "Electrons between the atoms, as in an electride, count as an atom's unless the density has a maximum there.", "The values leave out spin–orbit coupling."], "structure": {"cell": {"a": 5.845, "b": 3.881, "c": 6.56, "beta": 89.99}, "sites": [["Rh", "1a", 0, 0, 0], ["Rh", "1a", 0.4918, 0, 0.0874], ["Rh", "1b", 0.0152, 0.5, 0.6035], ["Rh", "1b", 0.5023, 0.5, 0.5129], ["In", "1a", 0.7996, 0, 0.3891], ["Sb", "1a", 0.3013, 0, 0.7109], ["Sb", "1b", 0.1943, 0.5, 0.2215], ["Sb", "1b", 0.7054, 0.5, 0.8876]], "relaxed_in": "r²SCAN", "starting_structure": "a guess, made by putting other elements into another crystal's structure, and relaxing or resizing it with learned potentials"}, "values": {"mean_charges_e": {"Rh": -0.53, "In": 0.64, "Sb": 0.49}, "charges_of_unlike_sites_e": {"Rh1": -0.49, "Rh2": -0.5, "Rh3": -0.56, "Rh4": -0.55, "Sb1": 0.59, "Sb2": 0.4, "Sb3": 0.48}, "mean_basin_volumes_Å3": {"Rh": 18.2, "In": 17.3, "Sb": 19.5}}, "ground_state": {"method": "r²SCAN", "program": "our DFT code", "energy_above_hull_meV_per_atom": 0, "magnetic_order": "none"}, "run_times": {"this_property": ["Our DFT code, r²SCAN single point with Bader charges (8 atoms, 600 k-points): 23 s on 16 vCPUs (AMD EPYC)."]}}